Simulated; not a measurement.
{"property": "local vibrational modes of a defect", "host": "crystalline InGaZnO₄, with Ga and Zn ordered in rows", "formula": "InGaZnO4", "defect": "N on a site of O", "symbol": "N_O", "charge": "-1", "space_group_of_the_host": "P2/m", "series": ["Local modes of an atom on a site of O in crystalline InGaZnO₄, with Ga and Zn ordered in rows", "Local modes of N_O in crystalline InGaZnO₄, with Ga and Zn ordered in rows, by charge", "Local modes of N_O(-1) across hosts"], "method": "Every value is calculated by DFT, and not measured, in the plane-wave PAW program VASP 6.6.1, and is in the meta-GGA r²SCAN unless it's under another method's name. The cell has 84 sites, on the lattice of r²SCAN in our DFT code, with one mean-value k-point, a cutoff of 500 eV and the PAW files Ga_d_GW, In_d, N_GW_new, O_GW_new and Zn_GW. Its charge has a uniform background, and its forces no correction for that. Each run began with a rough one in PBEsol, from neutral atoms, whose mismatch in charge can set off a BRMIX warning there. The form and spin that it starts from were the lowest at this charge in HSE06, in a search of many sites, shapes and spins in our DFT code, on an earlier build, in which this charge is stable for some Fermi levels. That leaves out states whose carrier spreads into the host's bands. Such a search misses a lower form in about 4% of cases. r²SCAN relaxed that start, and moved the light atom (N#1) by ±0.02 Å along three axes. The other force constants began as the perfect supercell's in r²SCAN, with guessed springs for new bonds. Those that a local mode needs were then calculated, by further moves along it, until at least 95% of it lay along calculated moves. That analysis is by our own code. To compare methods, the screened hybrid HSE06 and the GGAs PBEsol and RPBE were each set to relax the defect in that cell, and to move it there along the highest of those modes, up to three (only the highest of a degenerate set), allowing for a small change in their shape. All keep that one lattice. Each method's own would change its values. There is no dispersion term, spin–orbit coupling, temperature or zero-point expansion of the lattice.", "lab_check": "For modes of heavier atoms, r²SCAN passed a check against 45 measured lines in semiconductors, with none in an oxide. It found no mode for one. Its harmonic values of the rest were 2.0% off on average and 9% at worst, and its changes between defects in one host were 8% off, with the right sign in 269 of the 270 that were over 3%. HSE06 was about 2% off, and PBEsol and RPBE 3 to 4% too low. Over both H and heavier atoms, 45 isotope shifts were 4.6% off. Most of the measured lines were read in abstracts, reviews and tables, and no mode in a gap of the host's bands was among them.", "known_error": "In 95 defects in oxides, nitrides and other crystals with wide gaps, a cell of about twice this size changed local modes by 0.5% on average and 2.6% at most, but for one that relaxed otherwise. A 2×2×2 k-mesh changed those of about 120 defects by 0.2% on average and 3% at most. Harder PAW files at 950 eV changed 115 defects' modes by 0.5% on average and 7% at most. Moving every atom changed three defects' by at most 0.2%. A mode near a band's edge can count as local in one cell and not in another, and one can be missed if it's weakly localised, above all in a gap, or if it lies mostly on a displaced neighbour. Under 1,000 cm⁻¹ HSE06's values, which come from its forces, are now and then rough. ", "definitions": "A local mode here lies outside the perfect crystal's phonon bands (over 1% above their top, or in a gap and 2.5% clear of them), and has at least 30% of its kinetic energy on the light atoms and their neighbours. The defect's other atoms may have modes of their own, which are given apart, and only where they were calculated and lie over 2% above the bands. The point group is that of the atoms within about 3 Å of the defect, to 0.05 Å. Modes that it makes degenerate are given as one, at their mean, since the cell's shape and its k-points can split them, and can lower the point group too. Wavenumbers are harmonic unless they're called anharmonic, and are for each element's commonest isotope. Whether a mode shows in infrared absorption or Raman scattering isn't calculated. A light atom's force constants and own wavenumbers are with every other atom held, along its three principal axes, and aren't lines of a spectrum. Its quartiles are those of the wavenumbers among which its kinetic energy along that axis is shared once all atoms move. Inside the host's bands these are rough, since they rest mostly on the perfect crystal's force constants, and are no sharp lines. A small v is a vacancy.", "structure_in_r²SCAN": {"shape": "One N lies on a 4-fold site of O, with 2 Ga at 1.87 Å and 2 Zn at 1.93 to 2.07 Å.", "point_group": "Cs", "atoms_Å": {"N#1": "0.000 0.000 0.000", "Ga#2": "0.006 -1.844 -0.327", "Ga#3": "-1.598 0.928 -0.318", "Zn#4": "1.623 0.947 -0.424", "Zn#5": "0.037 0.023 2.071", "O#6": "-0.015 -1.988 1.956", "O#7": "-1.734 0.978 1.941"}, "largest_force_left_eV/Å": 0.009}, "electrons_in_r²SCAN": {"net_spin_μB": 0, "least_gap_within_one_spin_at_the_k_point_eV": 1.92, "energies_of_other_net_spins_above_it_unrelaxed_eV": {"2 μB": 2.2}}, "top_of_the_host's_phonon_bands_in_r²SCAN": "697 cm⁻¹, from the force constants of a perfect cell of 168 sites. Those lack the long-range field of the longest longitudinal optical waves, which may lie higher, or in a gap. Without that field a gap among the optical bands can also close, and a mode in it then isn't listed.", "local_modes": [{"r²SCAN_wavenumber_cm⁻¹": 762, "degeneracy": 1, "lies": "9% above the host's phonon bands", "shares_of_its_kinetic_energy": {"N#1": 0.81, "Ga#2": 0.03, "Ga#3": 0.03, "O#7": 0.02}, "moves_for_a_longest_of_1": {"N#1": "-0.48 0.88 0.01", "Ga#2": "0.01 -0.09 -0.01", "Ga#3": "0.07 -0.05 0.01", "O#6": "-0.10 -0.08 0.07", "O#7": "0.12 0.05 -0.07"}, "changes_of_bonds_with_those_moves": {"N#1–Ga#2": 0.96, "N#1–Ga#3": -0.93}, "isotopes_in_r²SCAN": [{"change": "¹⁵N in place of ¹⁴N at N#1", "wavenumber_cm⁻¹": 742, "shift_cm⁻¹": -20.0}], "by_method_cm⁻¹": {"r²SCAN": 762, "HSE06": 765, "PBEsol": 735, "RPBE": 751}, "methods'_range_as_%_of_their_mean": 4.1}, {"r²SCAN_wavenumber_cm⁻¹": 709, "degeneracy": 1, "lies": "2% above the host's phonon bands, but so near them that the longest longitudinal optical waves, which the cell lacks, may reach it", "shares_of_its_kinetic_energy": {"N#1": 0.31, "O#7": 0.18, "O#6": 0.17}, "moves_for_a_longest_of_1": {"N#1": "-0.88 -0.46 -0.09", "Ga#2": "0.03 0.08 0.01", "Ga#3": "0.09 -0.02 0.01", "Zn#4": "0.06 0.04 -0.01", "O#6": "-0.65 -0.20 -0.01", "O#7": "-0.52 -0.49 -0.02"}, "changes_of_bonds_with_those_moves": {"N#1–Ga#2": -0.55, "N#1–Ga#3": -0.63, "N#1–Zn#4": 1.02, "N#1–Zn#5": 0.11}, "isotopes_in_r²SCAN": [{"change": "¹⁵N in place of ¹⁴N at N#1", "no_value": "It then mixes with other modes, or no longer counts as local."}], "by_method_cm⁻¹": {"r²SCAN": 709, "HSE06": 714, "PBEsol": 683, "RPBE": 699}, "methods'_range_as_%_of_their_mean": 4.5}], "light_atoms_in_r²SCAN": [{"atom": "N#1", "neighbours_Å": {"Ga#2": 1.873, "Ga#3": 1.875, "Zn#4": 1.926, "Zn#5": 2.071}, "principal_axes": [{"axis": "-0.48 0.88 0.01", "force_constant_eV/Å²": 26.4, "own_wavenumber_cm⁻¹": 715, "quartiles_cm⁻¹": [760, 760, 760]}, {"axis": "0.88 0.48 -0.02", "force_constant_eV/Å²": 21.8, "own_wavenumber_cm⁻¹": 651, "quartiles_cm⁻¹": [670, 690, 710]}, {"axis": "0.02 0.00 1.00", "force_constant_eV/Å²": 11.2, "own_wavenumber_cm⁻¹": 466, "quartiles_cm⁻¹": [390, 470, 550]}]}], "bonds_by_method_Å": {"mean from N#1 to Ga#2 and Ga#3": {"r²SCAN": 1.874, "HSE06": 1.869, "PBEsol": 1.875, "RPBE": 1.871}}, "host_crystal": {"primitive_cell_Å": ["6.6346 0.0248 0.0275", "-1.6479 2.8543 0.0000", "1.6985 0.9806 8.6074"], "supercell_matrices": {"84 sites": [[1, 2, -1], [0, -2, -1], [-1, 2, 0]]}}, "run_times": ["r²SCAN relaxation, force constants and local modes, in VASP, in the small cell, begun again by direct minimisation as density mixing had failed (84 atoms): 11,388 s on 16 vCPUs (AMD EPYC).", "HSE06 relaxation and displacements, in VASP, in the small cell (84 atoms): 3,553 s on 32 vCPUs (AMD EPYC).", "PBEsol relaxation and displacements, in VASP, in the small cell (84 atoms): 1,217 s on 16 vCPUs (AMD EPYC).", "RPBE relaxation and displacements, in VASP, in the small cell, begun again by direct minimisation as density mixing had failed (84 atoms): 2,648 s on 16 vCPUs (Intel Xeon).", "r²SCAN single point at another spin, in VASP, in the small cell (84 atoms): 263 s on 16 vCPUs (AMD EPYC)."]}